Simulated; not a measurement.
{"title": "Electromigration barriers: the Si interstitial in NbSi2", "crystal": {"formula": "NbSi2", "structure": "C40", "space group": "P6_222 (180)", "r²SCAN conventional cell's edges in Å, and its angles": [4.794, 4.794, 6.582, 90.0, 90.0, 120.0]}, "method": "Plane-wave PAW DFT in our DFT code, in a periodic cell of 162 sites, at the perfect crystal's lattice at 0 K, with no spin–orbit coupling or zero-point energy. The learned potential PET-MAD proposed the starting structures, and gives none of the values. Structures and vibrations are r²SCAN's, without spin, with 0.25 eV of Gaussian smearing and k-points about 0.25 Å⁻¹ apart. Energies are single points on an interpolated mesh that is three times as fine, extrapolated from 0.15 eV of smearing to none, each with a search for lower electronic and magnetic states at 0.25 Å⁻¹. PBEsol and RPBE take those structures, scaled to their own volumes of the crystal. The smooth cutoff's middle is 360 eV in r²SCAN and 360 eV in the others. Each energy is corrected to zero pressure, by r²SCAN's stress and bulk modulus. The vibrations of the saddle of hop 1 were run separately, in 21 minutes on an H100, and aren't among its listed runs.", "lab_check": "This method missed its lab check. The main method differed from the measured values of 12 energies of vacancies' formation and migration by 12% on average; 5 elements' activation energies of self-diffusion by 3% on average; 5 elements' diffusion coefficients at high temperatures by a factor of 6.9 on average (all too low); 7 tracers' activation energies in compounds by 27% on average (5 too high); and 4 tracers' diffusion coefficients in compounds by a factor of 110 on average (all too low). Those are in Al, Co, Cu, Mo, MoSi2, Ni2Si, Ni3Al, NiAl, TiAl and W, and we found no firm value for Ru, Rh or Ir. Only the compounds' tracers were outside our limits. Compounds were taken as exactly stoichiometric, though a slight excess of one element can move their energies by more than these misses.", "our_tests": "In r²SCAN, in five or six crystals of high symmetry, cells of over twice the size moved 24 single defects' formation energies by 2% on average (0.13 eV at most), and 10 vacancies' barriers by 2% (0.08 eV). One of those cells' 9 searches for an interstitial missed its lowest form, by 0.2 eV. Denser k-points moved such energies by under 1% on average, and prefactors by up to threefold. A second search, on another potential, repeated 20 of 20 defects' barriers, and VASP's single points differed on 13 by under 1% on average (0.04 eV at most). A search can still miss a lower form or route. ", "about": "As this defect travels it carries 1 Si atom with it. A migration barrier is the highest saddle of the lowest route found on which the defect advances without end, over the lowest form that has the same atoms, which needn't lie on that route. How much it carries depends on its number too, so the activation energy adds its formation energy, with atoms taken from or given to the bulk. That is an effective energy at 300 °C, with the chemical potentials that the bulk's single defects set at the exact composition. Rates are from classical harmonic transition-state theory, with the forms in equilibrium with each other, and are poor for barriers under about 0.15 eV. All methods use r²SCAN's vibrations of all the free atoms, in which any mode under 1.0 THz counts as that, but for a saddle's unstable one. Diffusion is that of a walk on the listed hops. A hop with no prefactor of its own takes that of r²SCAN's limiting one, and a form with no vibrations of its own takes the entropy of r²SCAN's lowest. The walk's count of parallel paths can be threefold off. The temperatures stand for a working chip, an accelerated test and the hottest step in making its wiring, at zero pressure. The current's force isn't calculated here. Lengths are in Å, volumes in Å³, charges in e and moments in μB. Directions have three indices. Bader charges are rough, and are left out where the program found their basins unstable.", "search": {"about": "The potential tried the extra atom's hops, alone and in exchange with a neighbour. The defect could have at most two further misplaced atoms or empty sites, within about 5 Å. It sought no saddle over 7 eV. r²SCAN screened the likely hops by single points, and refined the lowest routes by climbing-image elastic bands.", "on the potential": {"forms": 3, "elastic bands": 104}, "in r²SCAN": {"single points": 8, "relaxations": 4, "elastic bands": 3}}, "effective formation energy of its lowest form, eV": {"r²SCAN": 3.16, "PBEsol": 3.4, "RPBE": 3.21, "spread": "0.24 eV, or 8% of their mean size"}, "supercell": [[0.0, 0.0, 13.1637], [14.3827, 0.0, 0.0], [7.1914, 12.4558, 0.0]], "perfect crystal, in r²SCAN": {"Si": {"mean Bader charge": -0.45, "mean Bader volume": 15.0}, "Nb": {"mean Bader charge": 0.9, "mean Bader volume": 13.7}}, "forms, with energies over each method's lowest": [{"form": 1, "energy, eV": {"r²SCAN": 0.0, "PBEsol": 0.0, "RPBE": 0.0}, "in r²SCAN": {"parts": [{"part": "Si interstitial", "neighbours": {"Si": "4 at 2.23", "Nb": "4 at 2.65"}}], "structure": {"elements, in order": "Si109Nb54", "positions": [[2.3994, 2.8352, 3.2826], [11.9862, 4.1514, 4.388], [15.6558, 3.4981, 1.0928], [14.3802, 1.3214, 3.2864], [3.6565, 0.6512, 5.4875], [1.1477, 0.6523, 1.0969], [2.4094, 2.825, 9.8877], [13.1276, 3.4826, 12.0376], [15.6868, 3.4943, 7.712], [14.3971, 1.3045, 9.884], [3.656, 0.658, 12.0674], [1.1395, 0.6468, 7.6851], [7.1721, 2.8241, 3.2712], [3.5632, 3.4887, 5.4873], [6.0445, 3.4922, 1.0913], [4.7879, 1.3146, 3.288], [8.4291, 0.6473, 5.5045], [5.9306, 0.6572, 1.0952], [7.1849, 2.8344, 9.8753], [3.5402, 3.4954, 12.0679], [6.0385, 3.486, 7.6825], [4.7955, 1.315, 9.8751], [8.4442, 0.6531, 12.064], [5.9316, 0.6555, 7.6806], [4.801, 6.9893, 3.2879], [15.5426, 7.6572, 5.5045], [18.0409, 7.6462, 1.0951], [16.7995, 5.4797, 3.2711], [6.0255, 4.8156, 5.4874], [3.5443, 4.8113, 1.0912], [4.7926, 6.989, 9.875], [15.5267, 7.6504, 12.064], [18.0394, 7.6488, 7.6805], [16.786, 5.4695, 9.8753], [6.0482, 4.8082, 12.068], [3.55, 4.8183, 7.6825], [11.6867, 2.4317, 2.9929], [8.2441, 3.4593, 5.4635], [10.8051, 3.5402, 1.027], [9.5147, 1.2578, 3.3121], [13.2399, 0.6629, 5.489], [10.7046, 0.6176, 1.0635], [11.9941, 2.8282, 9.9018], [8.3237, 3.4919, 12.0618], [10.8655, 3.436, 7.7485], [9.5831, 1.3106, 9.8776], [13.2455, 0.6394, 12.0552], [10.7164, 0.647, 7.6828], [9.5911, 6.9832, 3.2866], [5.9322, 7.653, 5.4875], [8.4409, 7.6514, 1.097], [7.1895, 5.4685, 3.2827], [10.347, 4.7539, 5.7823], [8.3155, 4.8053, 1.0929], [9.5737, 6.9994, 9.8842], [5.9323, 7.6454, 12.0674], [8.4489, 7.6576, 7.6851], [7.1788, 5.479, 9.8877], [10.8433, 4.8212, 12.0375], [8.2845, 4.8101, 7.712], [7.1973, 11.1335, 3.2909], [17.9193, 11.7959, 5.4929], [20.4446, 11.792, 1.0904], [19.1823, 9.6149, 3.2882], [8.4462, 8.9704, 5.4848], [5.9362, 8.9623, 1.0945], [7.1927, 11.1352, 9.8726], [17.9228, 11.7813, 12.0515], [20.4352, 11.7883, 7.6787], [19.1757, 9.6187, 9.8719], [8.4454, 8.9654, 12.0667], [5.9355, 8.9638, 7.6812], [14.4568, 7.0458, 3.3123], [10.7313, 7.6415, 5.4895], [13.2664, 7.6859, 1.064], [12.2833, 5.8723, 2.9938], [15.7277, 4.8453, 5.4633], [13.1659, 4.7638, 1.0275], [14.3878, 6.9932, 9.8776], [10.7253, 7.6642, 12.0554], [13.2545, 7.6574, 7.6828], [11.9769, 5.4758, 9.9019], [15.6472, 4.8116, 12.0617], [13.1053, 4.8684, 7.7486], [11.9806, 11.1451, 3.2884], [8.3338, 11.7898, 5.4848], [10.8437, 11.797, 1.0946], [9.5828, 9.6265, 3.2911], [13.2439, 8.9643, 5.4932], [10.7184, 8.9672, 1.0909], [11.9863, 11.141, 9.872], [8.3341, 11.7939, 12.0667], [10.8442, 11.7964, 7.6812], [9.5867, 9.6245, 9.8728], [13.2397, 8.978, 12.0519], [10.7273, 8.9718, 7.6789], [16.7717, 11.1144, 3.2884], [13.1209, 11.7931, 5.4879], [15.6264, 11.7904, 1.0932], [14.3914, 9.6453, 3.2885], [18.042, 8.967, 5.4877], [15.5361, 8.9689, 1.0932], [16.7765, 11.1376, 9.8714], [13.125, 11.7993, 12.0645], [15.635, 11.7924, 7.6845], [14.3856, 9.622, 9.8716], [18.0374, 8.9599, 12.0643], [15.5273, 8.9676, 7.6844], [-0.7574, 3.5509, 5.7828], [13.2099, 2.0678, 1.0512], [1.2485, 2.0543, 5.4912], [2.3958, -0.0052, 3.2877], [13.1781, 2.0498, 7.7243], [1.1992, 2.0745, 12.0703], [2.4007, -0.0036, 9.876], [3.596, 2.0766, 1.094], [5.9804, 2.0719, 5.4849], [7.1816, -0.0087, 3.291], [3.5998, 2.0766, 7.6833], [5.9941, 2.0747, 12.0686], [7.1909, 0.0017, 9.8709], [15.5873, 6.2321, 1.0901], [3.6084, 6.2323, 5.4848], [4.7945, 4.1519, 3.2876], [15.588, 6.2311, 7.6855], [3.5943, 6.2288, 12.0685], [4.7941, 4.1519, 9.8765], [8.384, 2.0714, 1.09], [10.7637, 2.0767, 5.5038], [11.9798, -0.0541, 3.284], [8.3832, 2.0731, 7.6856], [10.785, 2.0693, 12.0656], [11.9862, -0.0012, 9.8688], [5.9927, 6.2269, 1.094], [8.3401, 6.2502, 5.4915], [9.5773, 4.1317, 3.2719], [5.9887, 6.2277, 7.6835], [8.3891, 6.229, 12.0705], [9.5817, 4.1537, 9.8737], [17.976, 10.3763, 1.0922], [5.9983, 10.3787, 5.488], [7.193, 8.3092, 3.2878], [17.9775, 10.3803, 7.6816], [5.994, 10.3746, 12.0633], [7.1875, 8.3075, 9.876], [10.7609, 6.2356, 1.0513], [13.2076, 6.2279, 5.5038], [14.3943, 4.1724, 3.2719], [10.7931, 6.2546, 7.7245], [13.1858, 6.2344, 12.0658], [14.3892, 4.1504, 9.8736], [8.39, 10.3797, 1.0978], [10.7819, 10.3814, 5.4881], [11.9916, 8.3581, 3.2849], [8.3898, 10.38, 7.678], [10.7857, 10.3846, 12.0635], [11.9847, 8.3052, 9.8691], [13.1866, 10.383, 1.0925], [15.5815, 10.3801, 5.4881], [16.79, 8.3126, 3.2908], [13.1849, 10.3798, 7.6818], [15.5812, 10.3796, 12.063], [16.7799, 8.3021, 9.8708]]}}}, {"form": 2, "energy, eV": {"r²SCAN": 0.45, "PBEsol": 0.31, "RPBE": 0.36}, "in r²SCAN": {"parts": [{"part": "Si interstitial", "neighbours": {"Si": "4 at 2.23", "Nb": "4 at 2.60"}}]}}, {"form": 3, "energy, eV": {"r²SCAN": 0.58, "PBEsol": 0.48, "RPBE": 0.51}, "in r²SCAN": {"parts": [{"part": "Si interstitial", "neighbours": {"Si": "3 at 2.25, 1 at 2.48", "Nb": "1 at 2.48, 1 at 2.62, 1 at 2.65, 1 at 2.79"}}], "dumbbell": "Si and Si share Si's site, 2.25 Å apart along about ⟨201⟩.", "other atoms far off any site, with that distance": [["Si", 1.22]]}}], "hops, with energies likewise": [{"hop": 1, "from form": 3, "to form": 2, "moves": ["Si goes 1.02 Å, from off the sites to Si's site"], "saddle, eV": {"r²SCAN": 0.59, "PBEsol": 0.47, "RPBE": 0.5}, "r²SCAN Vineyard prefactor from form 1, THz": 31.0}, {"hop": 2, "from form": 1, "to form": 2, "moves": ["Si goes 1.4 Å, from off the sites to Si's site", "Si goes 1.25 Å, from Si's site to off the sites"], "saddle, eV": {"r²SCAN": 0.58, "PBEsol": 0.46, "RPBE": 0.48}, "r²SCAN Vineyard prefactor from form 1, THz": 18.0}], "directions": {"in the basal plane": {"the hops in one period of r²SCAN's route, each in some orientation and sense": [2, 2], "limiting hop": {"r²SCAN": 2, "PBEsol": 2, "RPBE": 2}, "migration barrier, eV": {"r²SCAN": 0.58, "PBEsol": 0.46, "RPBE": 0.48, "spread": "0.11 eV, or 23% of their mean size"}, "activation energy, with its formation, eV": {"r²SCAN": 3.74, "PBEsol": 3.87, "RPBE": 3.69, "spread": "0.18 eV, or 5% of their mean size"}, "r²SCAN migration volume": -1.3, "rates": {"r²SCAN unstable mode, i THz": 3.1, "r²SCAN Vineyard prefactor from form 1, in the fixed cell, THz": 18.0, "prefactor with thermal expansion, as used, THz": 12.0, "log10 of the passages over one such saddle each way, per second, over the number of defects in the lowest form": {"100 °C": {"r²SCAN": 5.3, "PBEsol": 6.8, "RPBE": 6.6, "spread": 1.5}, "300 °C": {"r²SCAN": 8.0, "PBEsol": 9.0, "RPBE": 8.8, "spread": 1.0}, "400 °C": {"r²SCAN": 8.7, "PBEsol": 9.6, "RPBE": 9.5, "spread": 0.9}}}, "log10 of the defect's own diffusion coefficient at 300 °C, in cm²/s": {"r²SCAN": -6.8, "PBEsol": -5.8, "RPBE": -6.0}, "limiting saddle, in r²SCAN": {"moving atoms": [{"element": "Si", "off the straight line": 0.06, "neighbours": {"Si": "1 at 2.25, 1 at 2.27, 1 at 2.32, 1 at 2.53", "Nb": "1 at 2.48, 1 at 2.55, 1 at 2.68"}}, {"element": "Si", "off the straight line": 0.11, "neighbours": {"Si": "1 at 2.21, 1 at 2.25, 1 at 2.28, 1 at 2.34", "Nb": "1 at 2.54, 1 at 2.59, 1 at 2.60"}}], "structure": {"elements, in order": "Si109Nb54", "positions": [[2.4163, 2.825, 3.2796], [12.478, 3.717, 4.9152], [15.6422, 3.4955, 1.0989], [14.3821, 1.3386, 3.2992], [3.6682, 0.6461, 5.488], [1.1419, 0.6516, 1.103], [2.4685, 2.7769, 9.9634], [13.1126, 3.4985, 12.0649], [15.8192, 3.4003, 7.8868], [14.3784, 1.3235, 9.8706], [3.6595, 0.6466, 12.0729], [1.1347, 0.636, 7.6824], [7.1839, 2.8293, 3.2797], [3.632, 3.4539, 5.4862], [6.0563, 3.4902, 1.0902], [4.8022, 1.3073, 3.2846], [8.4131, 0.6391, 5.4914], [5.9334, 0.6516, 1.0929], [7.1876, 2.8312, 9.8716], [3.5554, 3.4967, 12.0795], [6.0556, 3.491, 7.681], [4.809, 1.2977, 9.8777], [8.4454, 0.6505, 12.0628], [5.9459, 0.6453, 7.6779], [4.8215, 7.013, 3.2766], [15.5151, 7.652, 5.4797], [18.0434, 7.6551, 1.0812], [16.8853, 5.5556, 3.1654], [6.055, 4.8131, 5.4775], [3.5628, 4.7956, 1.0626], [4.7917, 6.9917, 9.8683], [15.5224, 7.6466, 12.0618], [18.0328, 7.6492, 7.6754], [16.7737, 5.4737, 9.867], [6.0524, 4.8075, 12.0613], [3.5691, 4.8237, 7.6736], [11.7834, 2.5784, 3.078], [8.3001, 3.4864, 5.475], [10.8151, 3.5166, 1.052], [9.5368, 1.2699, 3.2875], [13.2402, 0.684, 5.4769], [10.7108, 0.6307, 1.0725], [11.9827, 2.8348, 9.8777], [8.3219, 3.491, 12.0614], [10.8144, 3.4783, 7.6874], [9.5815, 1.3125, 9.8702], [13.2393, 0.6501, 12.0547], [10.7208, 0.6511, 7.6756], [9.5675, 7.0009, 3.2857], [5.9553, 7.6669, 5.4855], [8.4414, 7.65, 1.0926], [7.1961, 5.4683, 3.28], [10.5924, 4.8919, 5.5666], [8.3189, 4.8052, 1.095], [9.5599, 7.0125, 9.8857], [5.9296, 7.6482, 12.0637], [8.4281, 7.6618, 7.6807], [7.1829, 5.4755, 9.8745], [10.8178, 4.8067, 12.0788], [8.3064, 4.8137, 7.6889], [7.1923, 11.1447, 3.2861], [17.9139, 11.7939, 5.4804], [20.4394, 11.7999, 1.0881], [19.1798, 9.6284, 3.2843], [8.4373, 8.9796, 5.4826], [5.9363, 8.9671, 1.0887], [7.1853, 11.1438, 9.872], [17.9201, 11.7877, 12.0515], [20.4266, 11.8088, 7.6714], [19.1689, 9.6249, 9.8673], [8.4397, 8.9667, 12.0683], [5.9291, 8.972, 7.6782], [14.3885, 6.9824, 3.2925], [10.7035, 7.6645, 5.4941], [13.241, 7.654, 1.0993], [11.9904, 5.5539, 3.2423], [15.9941, 4.8861, 5.2374], [13.1389, 4.7998, 1.1001], [14.3857, 6.9774, 9.8732], [10.7176, 7.6564, 12.0759], [13.2348, 7.6665, 7.6847], [11.9005, 5.5254, 9.9804], [15.6465, 4.8043, 12.0688], [12.951, 4.9396, 7.9141], [11.9811, 11.1323, 3.2905], [8.3301, 11.7925, 5.4806], [10.8433, 11.7926, 1.1011], [9.5866, 9.6282, 3.2915], [13.2319, 8.9707, 5.4832], [10.7264, 8.9634, 1.1033], [11.9858, 11.1308, 9.8762], [8.3264, 11.799, 12.0685], [10.8477, 11.7904, 7.6863], [9.5793, 9.631, 9.8779], [13.2429, 8.9581, 12.0679], [10.7181, 8.9769, 7.6896], [16.7683, 11.116, 3.2859], [13.1247, 11.7848, 5.484], [15.6273, 11.7857, 1.0898], [14.3788, 9.6156, 3.2867], [18.0388, 8.9656, 5.4782], [15.5189, 8.9562, 1.0909], [16.7776, 11.131, 9.8676], [13.1273, 11.7908, 12.0673], [15.6355, 11.7859, 7.6809], [14.3812, 9.613, 9.8732], [18.0324, 8.9625, 12.0557], [15.5234, 8.9401, 7.6763], [-0.1404, 4.0141, 6.2746], [13.2009, 2.0674, 1.0626], [1.2697, 2.0539, 5.4958], [2.3975, 0.0031, 3.2918], [13.1841, 2.1117, 7.6691], [1.1926, 2.0712, 12.0799], [2.3983, -0.006, 9.8792], [3.6008, 2.074, 1.0941], [6.001, 2.0658, 5.4847], [7.1807, -0.0186, 3.2852], [3.6223, 2.0676, 7.6857], [5.9954, 2.0704, 12.0673], [7.1924, -0.0101, 9.8732], [15.5747, 6.229, 1.0804], [3.6572, 6.2399, 5.4786], [4.8074, 4.1585, 3.2729], [15.5444, 6.1579, 7.6356], [3.5958, 6.2268, 12.0596], [4.795, 4.1507, 9.8731], [8.3842, 2.0696, 1.0872], [10.7187, 2.0675, 5.4882], [11.9748, -0.0342, 3.278], [8.3837, 2.0727, 7.6763], [10.7806, 2.0734, 12.0623], [11.9834, 0.0056, 9.8639], [5.9942, 6.2274, 1.0872], [8.3576, 6.2465, 5.4867], [9.5796, 4.1401, 3.2714], [5.9891, 6.2325, 7.6771], [8.3817, 6.2285, 12.0706], [9.5766, 4.1566, 9.8746], [17.9739, 10.3765, 1.0888], [5.9885, 10.3947, 5.4842], [7.1929, 8.3225, 3.2824], [17.9742, 10.3791, 7.6715], [5.9863, 10.3802, 12.0602], [7.1818, 8.3155, 9.8749], [10.7725, 6.2248, 1.0944], [13.1445, 6.2424, 5.4987], [14.4019, 4.1628, 3.3035], [10.7587, 6.2529, 7.7086], [13.1836, 6.2291, 12.0852], [14.3836, 4.1513, 9.9056], [8.3917, 10.3801, 1.0971], [10.7825, 10.3807, 5.4875], [11.9808, 8.2945, 3.2969], [8.3834, 10.3848, 7.6804], [10.7844, 10.3784, 12.0695], [11.9775, 8.3079, 9.8819], [13.1795, 10.3752, 1.096], [15.5771, 10.3671, 5.4869], [16.7836, 8.3109, 3.2816], [13.185, 10.374, 7.6817], [15.5805, 10.3739, 12.0608], [16.7737, 8.2941, 9.8665]]}}}, "along c": {"the hops in one period of r²SCAN's route, each in some orientation and sense": [2, 2, 2, 2, 2, 2], "limiting hop": {"r²SCAN": 2, "PBEsol": 2, "RPBE": 2}, "energies and rates": "the same as in the basal plane", "log10 of the defect's own diffusion coefficient at 300 °C, in cm²/s": {"r²SCAN": -6.6, "PBEsol": -5.6, "RPBE": -5.8}}}, "for reference, copper's vacancy, calculated alike": {"migration barrier, eV": {"r²SCAN": 0.81, "PBEsol": 0.82, "RPBE": 0.69}, "activation energy, with its formation, eV": {"r²SCAN": 1.96, "PBEsol": 2.07, "RPBE": 1.68}}, "run_times": ["r²SCAN relaxation of the crystal, and its stresses in each functional, in our DFT code (9 atoms): 58 s on 16 vCPUs (AMD EPYC).", "r²SCAN relaxation in our DFT code (162 atoms): 20 s on 16 vCPUs (AMD EPYC).", "r²SCAN single point, with a search for lower electronic states, in our DFT code, 6 runs (162 to 163 atoms): 22 to 30 s each on one H200.", "PBEsol single point, with a search for lower electronic states, in our DFT code, 6 runs (162 to 163 atoms): 16 to 22 s each on one H200.", "RPBE single point, with a search for lower electronic states, in our DFT code, 6 runs (162 to 163 atoms): 16 to 21 s each on one H200.", "r²SCAN vibrations in our DFT code, 4 runs (162 to 163 atoms): 14 to 1,014 s each on one H200.", "search for forms and paths on a learned potential (163 atoms): 2,801 s on 16 vCPUs (AMD EPYC).", "r²SCAN single points on proposed structures in our DFT code (163 atoms): 15 s on one H200.", "r²SCAN single points on proposed structures in our DFT code (163 atoms): 10 s on one H100.", "r²SCAN relaxation in our DFT code, 4 runs (163 atoms): 8 to 9 s each on one H200.", "r²SCAN climbing-image elastic band in our DFT code, 3 runs (163 atoms): 18 to 27 s each on one H200."]}